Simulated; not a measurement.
{"formula": "Ga2GePo", "space_group": "I-42d", "property": "Bader charges", "method": {"name": "r²SCAN+rVV10, with Bader's analysis of the density", "program": "our DFT code", "known_error": "In our tests on over 100 crystals, our DFT code's and VASP's mean charges of an element differed by 0.01 e in the median, and by about 0.3 e at most, in perchlorates, where our DFT code's match a calculation with all the electrons."}, "notes": ["A Bader charge is not an oxidation state: in a salt it's usually smaller, and in an alloy it also counts how the atoms share the space.", "Our own script averages the atoms' charges, and gives any maximum of the density on a bond between two like atoms of a non-metal or metalloid to those atoms.", "Electrons between the atoms, as in an electride, count as an atom's unless the density has a maximum there.", "The values leave out spin–orbit coupling.", "The remaining notes are on the crystal's structure and ground state.", "Nearly all the compounds of Po from which the hull is built are copies of like elements' compounds, so a missing competing phase is likelier than usual."], "caution": "The crystal's structure or ground state is in some doubt; see the notes after the results.", "structure": {"cell": {"a": 6.04, "c": 12.055}, "sites": [["Ga", "8d", 0.1952, 0.25, 0.125], ["Ge", "4a", 0, 0, 0], ["Po", "4b", 0, 0, 0.5]], "relaxed_in": "r²SCAN+rVV10", "starting_structure": "a guess, made by putting other elements into another crystal's structure, with its cell estimated from like compounds, by learned potentials and a fit to DFT's volumes"}, "values": {"mean_charges_e": {"Ga": 0.4, "Ge": -0.38, "Po": -0.42}, "mean_basin_volumes_Å3": {"Ga": 20.8, "Ge": 26.9, "Po": 41.4}}, "ground_state": {"method": "r²SCAN+rVV10", "program": "our DFT code", "energy_above_hull_meV_per_atom": 6, "magnetic_order": "none"}, "notes_on_the_results": {"notes": ["The remaining notes are on the crystal's structure and ground state.", "The ground state's bands, in r²SCAN+rVV10, touch or overlap only slightly, and that functional can close a real gap."]}, "run_times": {"this_property": ["Our DFT code, r²SCAN+rVV10 single point with Bader charges (8 atoms, 392 k-points): 74 s on 4 vCPUs (Intel Xeon)."]}}